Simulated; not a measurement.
{"property": "migration barrier, by several methods", "host": "InP", "host_structure": "zinc-blende", "defect": "interstitial Ga", "charge": 3, "unpaired_electrons": 0, "definition": "The highest point of the lowest path that was found on which the guest can travel without end in at least one direction, counted from the defect's lowest form (a form is a relaxed local minimum), at a fixed charge and spin. As for diffusion in equilibrium, the path needn't pass through that form, though a guest that starts there has to get out of it first. The guest may take a host atom's site while that atom stays beside it (within 3.3 Å for the lowest form, unless the path has a lower one, and about 4.7 Å on the way, or 0.3 Å more in the larger cell). It leaves out the energy to form the defect, and any trapping at others. That path is r²SCAN's, for travel in all three dimensions. A rough first look in r²SCAN tried the charges +3 and +1. This one was taken as the lowest of those over part of the gap. It needn't be the stable one at a given Fermi level.", "in_every_method": "The structures are r²SCAN's, in fixed supercells on the host's r²SCAN lattice, and the other methods' values are at those. A method shares the doubts of those that it builds on. There is no zero-point, thermal or spin–orbit term, and the two functionals have no added dispersion term. The values are for supercells with no spin polarisation, and a state with opposite moments on two parts of the defect can be lower. A charged cell has a uniform background, and no correction, which would nearly cancel in a barrier.", "check_against_measurements": "The measured barriers were of guests and vacancies, mostly in silicon, all under 2.1 eV, and none of a halogen. RPA+ and CCSD(T) came no nearer than r²SCAN. The search can miss a lower form or path, which no later method would mend, and a measured barrier can include trapping or be along a harder direction.", "methods": [{"method": "r²SCAN", "program": "dft", "how": "Plane-wave PAW DFT, on the host's r²SCAN lattice, with the supercell fixed and all atoms free. Forms were relaxed from many starts and joined by climbing-image elastic bands, in r²SCAN at 420 eV, in 64 sites with 2×2×2 k-points. The search then went on from its low forms and hops in 216 sites with one mean-value k-point. In all it took 70 relaxations and 43 bands in r²SCAN. r²SCAN's barrier is from single points on the deciding structures, at 520 eV with 2×2×2 k-points. Those runs were made earlier, and aren't among the times below.", "known_error": "It missed 20 measured barriers in covalent semiconductors by 0.11 eV on average (at worst 0.75 too low).", "barrier_eV": 1.39}, {"method": "HSE06", "program": "dft", "how": "r²SCAN's value, plus the change from r²SCAN to HSE06 in self-consistent single points, in 64 sites at 520 eV with 2×2×2 k-points.", "known_error": "It missed 20 measured barriers in covalent semiconductors by 0.14 eV on average (at worst 0.76 too low).", "barrier_eV": 1.46}, {"method": "RPA+ on r²SCAN's orbitals", "program": "dft", "how": "r²SCAN's value, plus the change from r²SCAN to exact exchange with random-phase correlation and a local short-range correction, evaluated once on r²SCAN's orbitals. That is for the whole cell of 64 sites at 500 eV, without the cores' correlation, at the one k-point (½, ½, 0).", "known_error": "It missed 19 measured barriers in covalent semiconductors by 0.11 eV on average (at worst 0.78 too low). Another k-point moved its change by up to 0.24 eV in a test with a small gap, and by 0.03 or less in four others.", "barrier_eV": 1.4, "each_run_with_its_scf": ["23.7 minutes on 32 vCPUs, with 20 GiB", "20.5 minutes on 32 vCPUs, with 20 GiB"]}, {"method": "RPA+ on HSE06's orbitals", "program": "dft", "how": "HSE06's value, plus the change from HSE06 to exact exchange with random-phase correlation and a local short-range correction, evaluated once on HSE06's orbitals. That is for the whole cell of 64 sites at 500 eV, without the cores' correlation, at the one k-point (½, ½, 0).", "known_error": "It missed 20 measured barriers in covalent semiconductors by 0.11 eV on average (at worst 0.77 too low). Other k-points moved its change by up to 0.05 eV in five hops in Si and Ge.", "barrier_eV": 1.4, "each_run_with_its_scf": ["24.6 minutes on 32 vCPUs, with 27 GiB", "24.2 minutes on 32 vCPUs, with 27 GiB"]}, {"method": "CCSD(T) embedded in RPA+", "program": "dft", "how": "The value in RPA+ on HSE06's orbitals, plus the change when coupled cluster with singles, doubles and perturbative triples replaces it for 68 electrons on and around 1 Ga, 1 In and 6 P, in the same cell and at the same k-point. It keeps about 8 to 11 virtual natural orbitals for each occupied one, with an MP2 correction for more. The rest of the crystal stays in RPA+.", "known_error": "It missed 20 measured barriers in covalent semiconductors by 0.11 eV on average (at worst 0.73 too low). A larger region or more virtual orbitals moved it by up to 0.03 eV in five simple closed-shell hops.", "barrier_eV": 1.5, "each_run_with_its_scf_and_rpa": ["45.9 minutes on 60 vCPUs, with 52 GiB", "74.6 minutes on 60 vCPUs, with 54 GiB"]}], "warnings_in_those_runs": {"correlation_precision": "With these settings, the correlated method runs partly below double precision."}, "structures": {"about": "r²SCAN's places in the smaller cell, in Å, of the atoms near the change, at the minimum and then at the saddle, where like atoms are paired by nearness. The saddle needn't lie beside the minimum, so the arrows needn't show a single hop, and an atom's periodic image may be nearer to the guest than the place that is shown. A star marks CCSD(T)'s region.", "unit_cell_ang": [[5.907, 0.0, 0.0], [0.0, 5.907, 0.0], [0.0, 0.0, 5.907]], "supercell_ang": [[0.0, 0.0, 11.814], [11.814, 0.0, 0.0], [0.0, 11.814, 0.0]], "atoms": ["Ga* 0.00 0.00 0.00 → 0.00 0.00 -1.73", "In* 0.00 -0.01 -3.15 → 0.00 0.00 -4.55", "P* 1.41 -1.41 -1.41 → 1.54 -1.55 -1.37", "P* -1.42 1.40 -1.42 → -1.54 1.54 -1.38", "P* -1.51 -1.51 -4.47 → -1.69 -1.70 -4.64", "P* 1.51 1.50 -4.46 → 1.70 1.69 -4.64", "P* 1.42 1.42 1.41 → 1.48 1.47 1.51", "P* -1.41 -1.42 1.42 → -1.47 -1.48 1.51", "In 0.00 0.00 3.13 → 0.00 0.00 2.97", "In 0.00 3.13 -0.01 → 0.04 3.02 0.10", "In -3.14 -0.01 0.00 → -3.02 -0.04 0.10", "In 0.01 -3.14 0.01 → -0.04 -3.03 0.10", "In 3.14 0.00 -0.01 → 3.03 0.04 0.10"]}, "run_times": ["r²SCAN single point, in the DFT code, 2 runs (65 atoms): 25 to 26 s each on 16 vCPUs (AMD EPYC).", "HSE06 single point, in the DFT code, 2 runs (65 atoms): 165 s each on 16 vCPUs (AMD EPYC).", "RPA+ single point on r²SCAN's orbitals, in the DFT code, 2 runs (65 atoms): 1,233 to 1,423 s each on 32 vCPUs (AMD EPYC).", "RPA+ single point on HSE06's orbitals, in the DFT code, 2 runs (65 atoms): 1,454 to 1,479 s each on 32 vCPUs (AMD EPYC).", "CCSD(T) within RPA+ single point on HSE06's orbitals, in the DFT code, with no result, 2 runs (65 atoms): 2,317 to 2,684 s each on 32 vCPUs (AMD EPYC).", "CCSD(T) within RPA+ single point on HSE06's orbitals, in the DFT code, 2 runs (65 atoms): 2,753 to 4,477 s each on 60 vCPUs (AMD EPYC, Intel Xeon)."]}